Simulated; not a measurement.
{"material": "R-3m Cs₂O(0001) on P-3m1 ThCu₂P₂(0001)", "family": "junctions of semiconductors and insulators", "design": {"substrate": "ThCu2P2", "film": "Cs2O", "fit": 1}, "method": "One abrupt interface between two stoichiometric slabs in vacuum, at 0 K, with the film strained to the substrate. Indices are on the axes of each space group's standard setting. Each crystal was relaxed beforehand in r²SCAN+rVV10 in VASP. The learned potential PET-MAD ranked its faces and endings, and with D3 chose the arrangement, and but for magnetic metals and some other magnets set the film's thinning and inner displacements and each slab's far face, which DFT holds as they are. r²SCAN+rVV10 in our DFT code (PAW, 480 eV, dipole correction) relaxed up to 6 Å on each side of the interface, and the same atoms of each slab alone, for up to three pairs of endings. The values are those of the pair with the highest work of separation less the cost of its two cuts, which is the potential's less what the bare slabs gain in DFT. Band edges are those of the unstrained bulk crystals in HSE06, plus any spin–orbit shift from r²SCAN in VASP, lined up by the atoms' potentials in each slab's middle, and followed to the interface along any field there.", "check_against_measurements": {"summary": "The valence offsets were compared with published measurements on 103 pairs, whatever face was measured, and the conduction offsets on 40, many of them derived from measured gaps. They were 0.91 and 0.93 eV off (root mean square). Half of the valence offsets were within 0.38 eV, but 19 missed by over 1 eV, and the worst by 3.9 eV. Sorted afterwards, those with a face that is said to be made neutral by a partly filled plane, or with a warning of a field, did no better than predicting no change, and those with a gap of over 6 eV were about 1.2 eV off. The work and the dipole are unchecked. About a fifth of the library was added after this comparison: most of its magnets, ordered alloys and semimetals, every crystal of over 24 atoms, and those with Pr, Nd or a noble gas.", "properties": {"valence offset": {"bar": "missed, with a mean error in a change of 0.92 eV, against a bar of 0.35 and 1.76 for predicting no change", "least_change_taken_as_resolved": "0.95 eV"}, "conduction offset": {"bar": "missed, with a mean error in a change of 0.70 eV, against a bar of 0.35 and 1.42 for predicting no change", "least_change_taken_as_resolved": "0.95 eV"}}}, "known_limit": "Our DFT code often warns that a k-mesh, which is shifted off Γ, lacks the crystal's symmetry. For 107 bulk crystals with that warning, the HSE06 gaps were within 0.1 eV of VASP's. Its effect on the slabs is untested.", "warnings": ["Nothing tests how far the two crystals would react in time, or whether this interface could be grown. Other faces, endings or oxygen contents can give very different values."], "caution": "Some of these results are doubtful; see the notes after them.", "substrate": {"formula": "ThCu2P2", "space_group": "P-3m1", "lattice_lengths_A": [3.998, 3.998, 6.475], "face": "(0001)", "cells_in_the_ending": 1, "outer_planes_before_relaxing": "Cu, P at 0.6 Å, Th at 2.4 Å", "on_the_relaxed_bare_face": "each element's outermost atom lies at a depth of 0.0 Å for Cu, 0.3 Å for P and 2.1 Å for Th", "hse06_gap_eV": 0.35, "r2scan_rvv10_gap_without_spin_orbit_coupling_eV": 0.2, "spin_orbit_coupling_included": true, "bare_ionisation_energy_eV": 4.84, "bare_electron_affinity_eV": 4.49}, "film": {"formula": "Cs2O", "space_group": "R-3m", "lattice_lengths_A": [4.155, 4.155, 19.272], "face": "(0001)", "cells_in_the_ending": 1, "outer_planes_before_relaxing": "Cs, O at 1.5 Å", "on_the_relaxed_bare_face": "each element's outermost atom lies at a depth of 0.0 Å for Cs and 1.6 Å for O", "note": "The lattice lengths are the unstrained crystal's, and the bare levels the strained film's.", "hse06_gap_eV": 2.27, "r2scan_rvv10_gap_without_spin_orbit_coupling_eV": 1.58, "spin_orbit_coupling_included": true, "bare_ionisation_energy_eV": 2.29, "bare_electron_affinity_eV": 0.02}, "fit": "1 cell of Cs₂O(0001) on 1 of ThCu₂P₂(0001), with [2-1-10] along [11-20], in 13.8 Å² and 29 atoms; the film is strained by −3.8% and −3.8% in the plane and +4.5% along its normal", "values": {"valence_offset_eV": 0.14, "conduction_offset_eV": 2.06, "work_of_separation_J_per_m2": 0.59, "shortest_distance_across_A": 3.82, "interface_dipole_eV": -2.42, "alignment": "between types I and II, as the two valence edges are nearly level"}, "standard_errors": {"valence_offset_eV": 0.2, "conduction_offset_eV": 0.2, "interface_dipole_eV": 0.2}, "definitions": {"valence_offset_eV": "The film's valence edge less the substrate's.", "conduction_offset_eV": "The film's conduction edge less the substrate's.", "work_of_separation_J_per_m2": "The energy to part the interface into two relaxed slabs, with the film still strained.", "shortest_distance_across_A": "The shortest distance between an atom of the substrate and one of the film.", "interface_dipole_eV": "How far joining raises the film's levels against the substrate's, from where a common vacuum level puts them.", "standard_errors": "Rough allowances for tied endings, a field in a slab, charge in r²SCAN's bands or a semimetal's gap on the k-mesh. They aren't statistical, and leave out the method's own error."}, "search": ["the learned potential PET-MAD, with D3's dispersion, relaxed 32 placings, and has a work of separation of 0.75 J/m² for this one", "ThCu₂P₂ ends, before relaxing and in one cell of its face, in Cu, P at 0.6 Å, Th at 2.4 Å", "Cs₂O ends, before relaxing and in one cell of its face, in Cs, O at 1.5 Å"], "other_endings": [], "bonding": "shortest distance across 3.82 Å (Cs–Cu, the film's atom first); contacts within 1.17 times their covalent radii and 0.7 Å of both atoms' shortest: Cs–Cu 21.7 per nm² at 3.82–3.85 Å, Cs–P 21.7 per nm² at 4.00–4.03 Å", "structure": {"cell_A": [[3.998, 0.0, 0.0], [-1.999, 3.462, 0.0], [0.0, 0.0, 56.0]], "symbols": "Cu P Th P Cu Cu P Th P Cu Cu P Th P Cu Cu P Th P Cu Cs O Cs Cs O Cs Cs O Cs", "substrate_atoms": 20, "positions_from_the_learned_potential_A": [[2.0, 1.15, 6.6], [-0.0, 2.31, 6.82], [1.99, 3.46, 8.6], [2.0, 1.15, 10.33], [0.0, 2.31, 10.97], [2.0, 1.15, 12.73], [0.0, 2.31, 13.35], [0.0, 0.0, 15.09], [2.0, 1.15, 16.83], [0.0, 2.31, 17.45], [2.0, 1.15, 19.2], [0.0, 2.31, 19.82], [0.0, 0.0, 21.56], [2.0, 1.15, 23.3], [0.0, 2.31, 23.92], [2.0, 1.49, 25.7], [-0.0, 2.62, 26.31], [-0.01, 0.3, 28.02], [1.99, 1.46, 29.87], [-0.01, 2.61, 30.01], [0.0, 2.65, 49.4], [-0.0, 0.34, 47.81], [2.0, 1.51, 46.26], [-0.0, 0.34, 42.71], [2.0, 1.49, 41.14], [-0.0, 2.64, 39.56], [2.02, 1.46, 36.29], [0.0, 2.63, 34.85], [0.0, 0.31, 33.14]], "relaxed_positions_A": [[2.0, 1.15, 6.6], [-0.0, 2.31, 6.82], [1.99, 3.46, 8.6], [2.0, 1.15, 10.33], [0.0, 2.31, 10.97], [2.0, 1.15, 12.73], [0.0, 2.31, 13.35], [0.0, 0.0, 15.09], [2.0, 1.15, 16.83], [0.0, 2.31, 17.45], [2.0, 1.15, 19.2], [0.0, 2.31, 19.82], [0.0, 0.0, 21.56], [2.0, 1.15, 23.3], [0.0, 2.31, 23.92], [2.0, 1.45, 25.67], [0.0, 2.59, 26.27], [0.0, 0.28, 28.01], [2.0, 1.43, 29.84], [0.0, 2.59, 30.06], [0.0, 2.64, 49.61], [-0.0, 0.33, 48.01], [2.0, 1.5, 46.47], [-0.0, 0.33, 42.91], [2.0, 1.48, 41.34], [-0.0, 2.63, 39.76], [2.0, 1.46, 36.29], [0.0, 2.62, 34.79], [0.01, 0.31, 33.13]], "largest_force_eV_per_A": 0.013}, "notes_on_the_results": {"warnings": ["In r²SCAN's narrower gaps the two crystals' bands overlap, so charge that passes between them may make the offsets too small."]}, "run_times": ["structure search with the learned potential PET-MAD and D3 (29 atoms): 82 s on 16 vCPUs (AMD EPYC).", "r²SCAN+rVV10 potentials and edges of a bulk crystal in our DFT code, 2 runs (3 to 5 atoms): 3 to 8 s each on 16 vCPUs (AMD EPYC).", "HSE06 band edges of a bulk crystal in our DFT code, 2 runs (3 to 5 atoms): 13 s each on 16 vCPUs (Intel Xeon).", "r²SCAN+rVV10 relaxation of a slab in our DFT code, 3 runs (9 to 29 atoms): 35 to 260 s each on 16 vCPUs (Intel Xeon).", "r²SCAN+rVV10 single point of a slab in our DFT code, 3 runs (9 to 29 atoms): 10 to 124 s each on 16 vCPUs (Intel Xeon)."]}